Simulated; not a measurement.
{"formula": "Ra3Tc2O7", "space_group": "I4/mmm", "property": "magnetic ground state among collinear orders", "method": {"name": "r²SCAN", "program": "dft", "known_error": "On insulators without a U in our tests, it told rightly whether a magnet has a net moment or is an antiferromagnet in 124 of 135, missed measured ordered moments by 0.4 μB on average, and gave an order to 9 of 22 that really have none."}, "notes": ["The moments are spins alone, and a site's is that within a sphere whose radius is about 0.4 of its atom's shortest bond. That holds only a third to three quarters of a 4d or 5d ion's spin.", "A label such as O2 counts that element's sites, in the structure's order.", "The values with spin–orbit coupling rest on a further run, with no atom moved and the spins started along c. All the others leave it out.", "Nearly all the compounds of Ra from which the hull is built are copies of like elements' compounds, so a missing competing phase is likelier than usual."], "caution": "Some of these results are doubtful; see the notes after them.", "structure": {"cell": {"a": 4.083, "c": 22.07}, "sites": [["Ra", "2a", 0, 0, 0], ["Ra", "4e", 0, 0, 0.1838], ["Tc", "4e", 0, 0, 0.4061], ["O", "2b", 0, 0, 0.5], ["O", "4e", 0, 0, 0.315], ["O", "8g", 0, 0.5, 0.0946]], "relaxed_in": "r²SCAN", "starting_structure": "a guess, made by putting other elements into another crystal's structure, with its cell estimated from like compounds, by learned potentials and a fit to DFT's volumes"}, "values": {"magnetic_order": "antiferromagnetic", "kind_of_order_is_decided_in_this_method": true, "net_moment_μB_per_formula_unit": 0.0, "site_moments_μB": {"Tc": [1.53, -1.53], "O2": [0.08, -0.08]}, "with_spin_orbit": {"sizes_of_spin_moments_μB": {"Tc": 1.52}}, "without_it_on_the_same_k_points": {"sizes_of_spin_moments_μB": {"Tc": 1.53}}, "list_of_orders": [{"order": "the ground state's order (spins opposed in all of the Tc–Tc pairs at 4.11 Å, all at 4.18 Å and half at 7.43 Å)", "energy_meV_per_magnetic_atom": -295}, {"order": "spins opposed in all of the Tc–Tc pairs at 4.11 Å, none at 4.18 Å and half at 7.43 Å", "energy_meV_per_magnetic_atom": -242}, {"order": "spins opposed in half of the Tc–Tc pairs at 4.11 Å, all at 4.18 Å and half at 7.43 Å", "energy_meV_per_magnetic_atom": -191}, {"order": "spins opposed in half of the Tc–Tc pairs at 4.11 Å, none at 4.18 Å and half at 7.43 Å", "energy_meV_per_magnetic_atom": -128}, {"order": "parallel spins", "energy_meV_per_magnetic_atom": 0}]}, "ground_state": {"method": "r²SCAN", "program": "dft", "energy_above_hull_meV_per_atom": 7}, "notes_on_the_results": {"notes": ["By their coarse meshes of k-points, the list's energies can be several meV off.", "Spins are opposed in all of the Tc–Tc pairs at 4.08 Å and in all at 4.14 Å. The pairs that O bridges at over 140° are Tc–O–Tc at 4.08 Å (179°) and 4.14 Å (180°), all opposed.", "This is the lowest state found from nine collinear starts. The list's distances and energies, per Tc, are from rougher runs with fewer k-points, on the structure relaxed from parallel spins. With the two compared states relaxed and with the full k-points, this state lies 307 meV per Tc below parallel spins. The list leaves out further states, from −67 up. In the list, the state at 0 is a metal.", "Without a U, the gap in r²SCAN of a compound with moments on an open d shell can be several times too narrow."]}}